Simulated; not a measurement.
{"formula": "SrAgGe", "space_group": "Imm2", "property": "orbital make-up of the electronic states", "method": {"name": "r²SCAN, with Löwdin's projections of the states", "program": "our DFT code", "known_error": "In our tests on 61 crystals, our DFT code and VASP agreed within 0.05 eV on a centre and 1 point on a share nine times in ten, but another choice of orbitals often changes a share by 10 to 60% of itself, and typically moves a centre by 0.1 eV, or by 0.3 for an early metal's d and 0.7 for a metal's p."}, "notes": ["Our DFT code projects the states on free atoms' orbitals, made orthogonal by Löwdin's method, and our own script averages over energy, so counts and shares are approximate.", "A shell's centre is the mean energy of the middle 80% of its filled states, over all its element's atoms, and its marks are the means around their 10% and 90% points. Its count includes its share of the bonds, so a formally empty shell has one too.", "Energies are from the Fermi level, and states are counted down to −12 eV, or −17 for Ge 4s and Ge 4p. A shell may have gaps between its marks, so its centre is a mean and needn't be a level. Weight in a distant band can pull a mark far out, and the centre too.", "Densities of states are of both spins, and are converged to about 5%, except beside narrow peaks and in dips. Those at the Fermi level are averaged over about 0.1 eV, so beside a steep edge they take in its tail.", "The rest of the states lies in shells that aren't named, such as most elements' outer s, or in no orbital, as between the atoms. Most metals' empty p shells aren't projected on, so their neighbours' counts and shares take in part of that weight.", "The empty d shell of Sr is projected on for the shares, and not for the counts.", "The d shell of Sr is wide enough to take in part of the neighbours' states, so its weight at the Fermi level can be too high."], "structure": {"cell": {"a": 4.735, "b": 7.444, "c": 8.129}, "sites": [["Sr", "2a", 0, 0, 0], ["Sr", "2b", 0, 0.5, 0.0699], ["Ag", "4d", 0, 0.2147, 0.3705], ["Ge", "4d", 0, 0.3132, 0.7034]], "relaxed_in": "r²SCAN", "starting_structure": "a guess, made by putting other elements into another crystal's structure, and relaxing or resizing it with learned potentials"}, "values": {"filled_shells": {"Ag 4d": {"electrons_per_atom": 9.8, "centre_eV": -5.47, "lower_mark_eV": -5.8, "upper_mark_eV": -4.8}, "Ge 4s": {"electrons_per_atom": 1.7, "centre_eV": -8.69, "lower_mark_eV": -10.0, "upper_mark_eV": -4.2}, "Ge 4p": {"electrons_per_atom": 3.6, "centre_eV": -2.57, "lower_mark_eV": -5.5, "upper_mark_eV": -1.0}}, "states_at_the_fermi_level_per_eV_per_atom": 0.3, "mean_states_per_eV_per_atom_in_ranges_from_the_fermi_level": {"−1.5 to 0 eV": 0.27, "−0.3 to 0 eV": 0.15, "0 to 0.3 eV": 0.49, "0 to 1.5 eV": 0.52}, "shares_at_the_fermi_level_percent": {"Sr 4d": 40, "Ge 4p": 28, "Ge 4s": 5, "Ag 4d": 4, "the rest": 23}, "states_at_the_fermi_level_per_eV_per_atom_of_its_element": {"Sr 4d": 0.36, "Ag 4d": 0.032, "Ge 4s": 0.048, "Ge 4p": 0.25}}, "ground_state": {"method": "r²SCAN", "program": "our DFT code", "energy_above_hull_meV_per_atom": 4, "magnetic_order": "none"}, "notes_on_the_results": {"notes": ["Within 1.5 eV of the Fermi level the density of states, per eV and atom and averaged over about 0.1 eV, is highest (0.88) at +1.30 eV. Within 1.5 eV of the Fermi level it is lowest (0.11) at −0.30 eV."]}, "run_times": {"this_property": ["Our DFT code, r²SCAN single point with density of states, 2 runs (6 atoms, 9×9×9 k-mesh, 16×16×16 k-mesh for the density of states): 43 to 46 s each on 16 vCPUs (AMD EPYC).", "Of these, the runs added for the analysis of the shells (methods run: r²SCAN) used 11 vCPU-minutes.", "Of these, the runs added for the analysis of the Fermi level (methods run: r²SCAN) used 12 vCPU-minutes.", "A calculation may also rest on runs that weren't added for it."]}}